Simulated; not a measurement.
{"formula": "Sc2Ni3Si5", "space_group": "Ibam", "property": "orbital make-up of the electronic states", "method": {"name": "r²SCAN, with Löwdin's projections of the states", "program": "our DFT code", "known_error": "In our tests on 61 crystals, our DFT code and VASP agreed within 0.05 eV on a centre and 1 point on a share nine times in ten, but another choice of orbitals often changes a share by 10 to 60% of itself, and typically moves a centre by 0.1 eV, or by 0.3 for an early metal's d and 0.7 for a metal's p."}, "notes": ["Our DFT code projects the states on free atoms' orbitals, made orthogonal by Löwdin's method, and our own script averages over energy, so counts and shares are approximate.", "A shell's centre is the mean energy of the middle 80% of its filled states, over all its element's atoms, and its marks are the means around their 10% and 90% points. Its count includes its share of the bonds, so a formally empty shell has one too.", "Energies are from the Fermi level, and states are counted down to −12 eV, or −17 for Sc 3d and Si 3p. A shell may have gaps between its marks, so its centre is a mean and needn't be a level. Weight in a distant band can pull a mark far out, and the centre too.", "Densities of states are of both spins, and are converged to about 5%, except beside narrow peaks and in dips. Those at the Fermi level are averaged over about 0.1 eV, so beside a steep edge they take in its tail.", "The rest of the states lies in shells that aren't named, such as most elements' outer s, or in no orbital, as between the atoms. Most metals' empty p shells aren't projected on, so their neighbours' counts and shares take in part of that weight.", "The d shell of Sc is wide enough to take in part of the neighbours' states, so its weight in the filled states and at the Fermi level can be too high."], "values": {"filled_shells": {"Sc 3d": {"electrons_per_atom": 2.0, "centre_eV": -2.66, "lower_mark_eV": -7.3, "upper_mark_eV": -0.5}, "Ni 3d": {"electrons_per_atom": 8.9, "centre_eV": -3.13, "lower_mark_eV": -4.8, "upper_mark_eV": -1.7}, "Si 3p": {"electrons_per_atom": 3.0, "centre_eV": -4.62, "lower_mark_eV": -9.1, "upper_mark_eV": -1.4}}, "states_at_the_fermi_level_per_eV_per_atom": 0.27, "mean_states_per_eV_per_atom_in_ranges_from_the_fermi_level": {"−1.5 to 0 eV": 0.37, "−0.3 to 0 eV": 0.27, "0 to 0.3 eV": 0.31, "0 to 1.5 eV": 0.37}, "shares_at_the_fermi_level_percent": {"Sc 3d": 31, "Si 3p": 29, "Ni 3d": 27, "the rest": 12}, "states_at_the_fermi_level_per_eV_per_atom_of_its_element": {"Sc 3d": 0.42, "Ni 3d": 0.24, "Si 3p": 0.16}}, "structure": {"cell": {"a": 9.452, "b": 10.674, "c": 5.496}, "sites": [["Sc", "8j", 0.2324, 0.367, 0], ["Ni", "4a", 0, 0, 0.25], ["Ni", "8j", 0.1149, 0.6352, 0], ["Si", "4b", 0.5, 0, 0.25], ["Si", "8g", 0, 0.2322, 0.25], ["Si", "8j", 0.1565, 0.105, 0]], "relaxed_in": "r²SCAN", "starting_structure": "a guess, made by putting other elements into another crystal's structure, and relaxing or resizing it with learned potentials"}, "ground_state": {"method": "r²SCAN", "program": "our DFT code", "energy_above_hull_meV_per_atom": 0, "magnetic_order": "none"}, "notes_on_the_results": {"notes": ["Within 1.5 eV of the Fermi level the density of states, per eV and atom and averaged over about 0.1 eV, is highest (0.62) at the upper end of that range. Within 1.5 eV of the Fermi level it is lowest (0.19) at −0.40 eV."]}, "run_times": {"this_property": ["Our DFT code, r²SCAN single point with density of states (20 atoms, 7×7×7 k-mesh, 14×14×14 k-mesh for the density of states): 96 s on 16 vCPUs (AMD EPYC)."]}}